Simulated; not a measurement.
{"film": "amorphous In–Sn oxide (In:Sn = 5:1)", "defect": "one H in an oxygen vacancy", "series": "Single H atoms in oxygen vacancies in amorphous In–Sn oxide (In:Sn = 5:1), from site to site", "method": "Plane-wave PAW DFT in our DFT code, at the one k-point (¼, ¼, ¼) and at the film's own fixed lattice. r²SCAN found the structures, with the middle of a smooth cutoff at 330 eV in the searches and then at 540 eV. HSE06, DD-PBE0 and HISS are single points at those structures, at 510 eV. DD-PBE0 has 1/ε∞ = 0.242 of exact exchange, by the film's calculated ε∞, and HISS is a double range-separated hybrid. An even number of electrons was relaxed without spin, and then tested for a lower magnetic state in r²SCAN, but in the hybrids only at saddles with a narrow gap. \"HSE06, relaxed\" is no single point, but has each structure converged again in HSE06. At each charge DFT relaxed starting structures about the site, and for a full shell that stayed there a learned potential proposed more. The lowest form at the site was taken, which needn't be the lowest in the cell. Where hops were searched, it then settled, step by step, into any lower minimum that it reaches with its electrons kept, either over less than 0.2 eV or, if that minimum is no hop away, by a way no higher than its lowest hop. Values are for the settled form unless they say otherwise. Only forms with the H on metal were searched, and a hydroxyl beside trapped electrons may lie lower, as one did by 1.1 eV in r²SCAN in a cell of amorphous SnO₂. Further electrons count as the defect's if a metal within 4.2 Å of the H has a good share of them, so their trap may be a new bond beside it. Some starts at −1 moved metals, an O or the H by 1 to 3 Å to make room for one, and how fast such a form arises is unknown. The learned potential followed up only the first round of those starts, and only where that gave a new or lower form. A hop moves an O or H by over 1.5 Å to another site, or changes what an H is bonded to. It keeps any trapped electrons at every minimum and saddle on its way, and in r²SCAN has a barrier back of at least 0.15 eV. Its barrier is r²SCAN's highest saddle over the start, with no zero-point energy or correction for images. Where it has several, those within 0.1 eV of that one were tested too, and some lower ones, as where its prefactor is large. Its rate adds the waiting time over any of them that lengthens the wait by a quarter or more in some method. An untested one may still be the slowest. A rate is along that one way, and counts no time in any minimum but the start. A hop's end may fall further. A single hop may be undone, so these aren't the activation energies of diffusion. Climbing-image nudged elastic bands (NEBs) ran towards the likeliest neighbouring minima. A saddle was sought at each hump, and any that converged was relaxed down both sides, until saddles, or NEBs with no hump, joined the two ends, or a few rounds had run. The lowest hops found are given, with each sort of end in turn. Rates are from harmonic transition-state theory with quantum modes and no thermal expansion, times Skodje and Truhlar's tunnelling factor for a parabolic barrier. A prefactor is one saddle's rate divided by exp(−barrier/kT), so it includes the zero-point energy, which the barrier leaves out. Every method's rate has r²SCAN's prefactor, in which any other mode within 15 cm⁻¹ of zero counts as 15. The modes are the whole cell's, at the lower cutoff. Structures and charges are r²SCAN's. A metal counts as bonded to O and to H within 2.65 and 2.45 Å for In and 2.6 and 2.35 Å for Sn. A bond to O is broken or made if it passes that by 0.15 Å on both sides. Coordinates are in Å from the O, the vacant site, the H or the middle of two H.", "film's_making": "The film is modelled by 6 cubic and periodic cells of 155 atoms, with no surface and no hydrogen of their own. They're fully oxidised (In at +3, Sn at +4), so no cation dopes them, and they have no carriers. A learned potential cooled each from a melt, at 30 K/ps from 1,900 to 700 K, at no pressure. Its cations began mixed at random, and cells so small can't show whether they would separate. 3 more of this film's cells were dropped for beginning to crystallise. r²SCAN relaxed the cells to zero pressure, though a cube keeps a shear stress, mostly of 1 to 2 GPa, and aged them: it put a vacancy (neutral, and +2) or a proton at each O, or a hydride beside each metal atom, relaxed, undid that and relaxed again, and kept forms that were over 0.04 eV lower with no O–O or metal–metal bond. A wider search can still find lower ones. A sputtered or ALD film isn't made so, and its structure may differ.", "known_errors": "A random sample of defects was repeated, across some tens of amorphous oxides of In or Sn with various other cations. At the same structures, 55 r²SCAN barriers differed in VASP by 0.04 eV (root mean square; 5% of their mean). Against the RPA at the same structures, 227 barriers differed by 14% of their mean in r²SCAN, 8% in HSE06, 7% in DD-PBE0 and 18% in HISS (root mean squares). On average r²SCAN's were 7% lower, and HISS's 7% higher. The following tests are of the same methods in amorphous In–Ga–Zn oxides, and not in this film. At 34 sites r²SCAN's search was repeated with twice the effort and another seed. Of their 50 lowest barriers, 37 stayed within 0.05 eV. The rest moved by a median of 24%, and three several-fold, mostly as the defect began in another form. At the full cutoff and with opposite finite differences, 12 hops' r²SCAN prefactors moved by 0.08 of a decade (root mean square; 20%), but the harmonic approximation itself wasn't tested. Converged again in cells eight times as large, in r²SCAN at the lower cutoff, 61 barriers moved by 0.10 eV (root mean square; 12% of their mean), and most where the defect rearranges the film widely. Nine more had saddles whose filled level lay over r²SCAN's conduction edge or within 0.3 eV of it, and at least four of those ionised. Even with their electrons kept at the defect, the nine fell by 25% on average (17% in HSE06 at those structures), and two by over 75%.", "lab_check": "Nothing that this method gives for defects in this film has been checked against measurements. Against six measured amorphous oxides with Sn or Mg, HSE06's gaps were on average 31% too narrow, and HISS's and DD-PBE0's 12 and 15% off (root mean squares). What follows is of the same method in oxides of In, Ga and Zn alone. We found no measured barrier or rate that is known to be this defect's, so these values are unchecked. Models of films' anneals and transistors' drift that were built on like calculations have missed their tests against measurements.", "cell": {"atoms": "In50 Sn10 O95", "side_Å": 12.69, "film's_density_g/cm³": 6.92}, "site": "cell 6, site 109 (In3), an O that was chosen at random, apart from its cell's others", "charges": [{"charge": "+1", "start": {"vacant_O_site_in_the_perfect_film": {"its_metals_(and_how_many_O_each_has)": "In at 2.10 Å (5 O), In at 2.10 Å (5 O), In at 2.15 Å (6 O)", "Bader_charge_e": -1.3, "electron's_potential_energy_over_the_mean_at_O_eV": 0.17}, "hydrogen_is": "H on metal", "hydrogen": [{"nearest_O_Å": 2.789, "its_metals": "In at 2.01 Å (4 O), In at 2.04 Å (4 O)", "Bader_charge_e": -0.5}]}, "search": "36 relaxations at neighbouring places, 17 NEBs and 22 saddles", "ionising": "It can give electrons to the conduction band, as it becomes a hydroxyl. In r²SCAN the lowest such way found has its top 1.30 eV over the start. That is only an upper bound, and has no rate, since the band lies well over its true edge at this k-point.", "hops": [{"hop": "from H on metal to a hydroxyl", "saddles_on_the_way": 1, "H_moves_Å": [3.09], "film's_change": {"furthest_move": "In by 0.44 Å"}, "saddle": {"its_unstable_mode_moves_most": "H", "hydrogen": [{"nearest_O_Å": 1.589, "its_metals": "In at 2.03 Å (4 O), In at 2.14 Å (4 O)", "Bader_charge_e": -0.12}], "atoms_within_3.5_Å_of_the_moving_H_xyz": "H 0.00 0.00 0.00; O -1.03 -1.21 0.10; In 1.88 -0.30 -0.71; In -0.42 2.09 0.13; O 0.22 0.18 2.42; In -1.46 -0.57 -1.97; O -1.89 1.30 -1.14; O 0.43 -1.70 -1.90; O 2.12 -1.78 0.77; In 0.07 -3.13 -0.38; In -2.85 -1.03 1.08; In 0.89 -1.82 2.56; O 1.17 2.75 1.43; O 3.27 1.01 0.42", "imaginary_wavenumber_cm⁻¹": 1205}, "end": {"hydrogen_is": "a hydroxyl", "hydrogen": [{"nearest_O_Å": 0.991, "next_O_Å": 1.78, "between_those_O_Å": 2.74, "nearest_O's_metals": "In at 2.09 Å (5 O), In at 2.35 Å (6 O), In at 2.47 Å (6 O)", "Bader_charge_e": 0.6}], "trapped_electrons": {"of_the_highest_filled_level": "In with 4 O has 19% (and gains 0.63 e), In with 4 O has 13% (and gains 0.41 e)", "closest_of_those_metals": "In–In at 3.20 Å, against 3.75 in the perfect film"}}, "end_over_the_start_eV": {"r²SCAN": -0.74, "HSE06": -0.83, "DD-PBE0": -0.83, "HISS": -0.66, "HSE06, relaxed": -0.83}, "barrier_eV": {"r²SCAN": 1.16, "HSE06": 1.21, "DD-PBE0": 1.21, "HISS": 1.44, "HSE06, relaxed": 1.2}, "barrier's_range_across_methods": {"eV": 0.28, "percent_of_their_mean": 22}, "zero-point_change_eV": -0.04, "rates": {"100 °C": {"prefactor_THz": 41.0, "log10_of_the_rate_per_second": {"r²SCAN": -2.1, "HSE06": -2.7, "DD-PBE0": -2.7, "HISS": -5.9, "HSE06, relaxed": -2.6}, "range_in_decades": 3.8, "H's_rate_over_D's": 2.8}, "250 °C": {"prefactor_THz": 19.0, "log10_of_the_rate_per_second": {"r²SCAN": 2.1, "HSE06": 1.6, "DD-PBE0": 1.6, "HISS": -0.6, "HSE06, relaxed": 1.7}, "range_in_decades": 2.7, "H's_rate_over_D's": 1.8}, "400 °C": {"prefactor_THz": 15.0, "log10_of_the_rate_per_second": {"r²SCAN": 4.5, "HSE06": 4.1, "DD-PBE0": 4.1, "HISS": 2.4, "HSE06, relaxed": 4.2}, "range_in_decades": 2.1, "H's_rate_over_D's": 1.6}}}, {"hop": "from H on metal to a hydroxyl", "saddles_on_the_way": 1, "H_moves_Å": [3.15], "film's_change": {"furthest_move": "In by 0.41 Å"}, "saddle": {"its_unstable_mode_moves_most": "H", "hydrogen": [{"nearest_O_Å": 1.568, "its_metals": "In at 2.05 Å (4 O), In at 2.11 Å (4 O)", "Bader_charge_e": -0.1}], "atoms_within_3.5_Å_of_the_moving_H_xyz": "H 0.00 0.00 0.00; O -0.12 -0.22 1.55; In -0.79 1.79 -0.61; In 1.46 -0.65 -1.37; O -1.63 -1.85 -0.64; O 0.79 2.41 0.76; In 1.82 0.74 1.83; O 1.79 -2.11 0.10; In 0.56 -2.24 1.86; O 2.88 0.68 -0.26; O -2.27 0.87 -1.78; O 0.07 -2.02 -2.54; In -1.89 -1.01 -2.59", "imaginary_wavenumber_cm⁻¹": 1229}, "end": {"hydrogen_is": "a hydroxyl", "hydrogen": [{"nearest_O_Å": 0.994, "next_O_Å": 1.82, "between_those_O_Å": 2.77, "nearest_O's_metals": "In at 2.21 Å (5 O), In at 2.25 Å (7 O), In at 2.34 Å (6 O)", "Bader_charge_e": 0.6}], "trapped_electrons": {"of_the_highest_filled_level": "In with 4 O has 18% (and gains 0.57 e), In with 4 O has 14% (and gains 0.46 e)", "closest_of_those_metals": "In–In at 3.22 Å, against 3.75 in the perfect film"}}, "end_over_the_start_eV": {"r²SCAN": -0.57, "HSE06": -0.64, "DD-PBE0": -0.63, "HISS": -0.45, "HSE06, relaxed": -0.63}, "barrier_eV": {"r²SCAN": 1.24, "HSE06": 1.26, "DD-PBE0": 1.26, "HISS": 1.46, "HSE06, relaxed": 1.25}, "barrier's_range_across_methods": {"eV": 0.23, "percent_of_their_mean": 17}, "zero-point_change_eV": -0.04, "rates": {"100 °C": {"prefactor_THz": 90.0, "log10_of_the_rate_per_second": {"r²SCAN": -2.7, "HSE06": -3.1, "DD-PBE0": -3.1, "HISS": -5.8, "HSE06, relaxed": -2.9}, "range_in_decades": 3.0, "H's_rate_over_D's": 3.0}, "250 °C": {"prefactor_THz": 40.0, "log10_of_the_rate_per_second": {"r²SCAN": 1.7, "HSE06": 1.5, "DD-PBE0": 1.4, "HISS": -0.5, "HSE06, relaxed": 1.6}, "range_in_decades": 2.2, "H's_rate_over_D's": 1.9}, "400 °C": {"prefactor_THz": 30.0, "log10_of_the_rate_per_second": {"r²SCAN": 4.2, "HSE06": 4.0, "DD-PBE0": 4.0, "HISS": 2.5, "HSE06, relaxed": 4.1}, "range_in_decades": 1.7, "H's_rate_over_D's": 1.7}}}, {"hop": "H moves among the metals", "saddles_on_the_way": 1, "H_moves_Å": [3.74], "film's_change": {"furthest_move": "In by 0.68 Å", "move_over_0.5_Å": "2 In", "bonds_broken": "2 In–O", "bonds_made": "1 In–O"}, "saddle": {"its_unstable_mode_moves_most": "H", "hydrogen": [{"nearest_O_Å": 2.131, "its_metals": "In at 1.77 Å (4 O)", "Bader_charge_e": -0.3}], "atoms_within_3.5_Å_of_the_moving_H_xyz": "H 0.00 0.00 0.00; In -1.02 -1.41 0.32; O -0.06 0.49 2.07; O -0.69 -1.10 -1.96; O 0.04 2.07 -1.65; In 2.15 1.59 -1.07; In 1.36 -2.02 -1.55; In 2.05 0.06 2.09; In -1.72 0.86 -2.21; O 2.31 -0.26 -2.15; O 0.33 -3.17 -0.12; O 2.18 -1.90 1.44; In -0.29 2.67 1.94; O 1.48 2.89 0.66; O 3.26 0.61 0.45; O -1.16 -2.36 2.16", "imaginary_wavenumber_cm⁻¹": 490}, "end": {"hydrogen_is": "H on metal", "hydrogen": [{"nearest_O_Å": 2.444, "its_metals": "In at 1.91 Å (5 O), In at 2.21 Å (5 O), In at 2.22 Å (5 O)", "Bader_charge_e": -0.47}]}, "end_over_the_start_eV": {"r²SCAN": 1.47, "HSE06": 1.49, "DD-PBE0": 1.49, "HISS": 1.61, "HSE06, relaxed": 1.47}, "barrier_eV": {"r²SCAN": 2.24, "HSE06": 2.19, "DD-PBE0": 2.19, "HISS": 2.24, "HSE06, relaxed": 2.18}, "barrier's_range_across_methods": {"eV": 0.07, "percent_of_their_mean": 3}, "zero-point_change_eV": 0.0, "rates": {"100 °C": {"prefactor_THz": 18.0, "log10_of_the_rate_per_second": {"r²SCAN": -17.0, "HSE06": -16.3, "DD-PBE0": -16.3, "HISS": -17.1, "HSE06, relaxed": -16.1}, "range_in_decades": 0.9, "H's_rate_over_D's": 1.3}, "250 °C": {"prefactor_THz": 20.0, "log10_of_the_rate_per_second": {"r²SCAN": -8.3, "HSE06": -7.8, "DD-PBE0": -7.8, "HISS": -8.3, "HSE06, relaxed": -7.7}, "range_in_decades": 0.6, "H's_rate_over_D's": 1.3}, "400 °C": {"prefactor_THz": 21.0, "log10_of_the_rate_per_second": {"r²SCAN": -3.4, "HSE06": -3.0, "DD-PBE0": -3.0, "HISS": -3.5, "HSE06, relaxed": -3.0}, "range_in_decades": 0.5, "H's_rate_over_D's": 1.3}}}]}], "note_on_the_runs": "A run of rough relaxations has up to four, with the time of all and the steps of the longest.", "run_times": ["rough r²SCAN relaxations of a search, in our DFT code, 9 runs (155 atoms): 455 to 1,735 s each on 4 vCPUs (AMD EPYC, Intel Xeon).", "rough r²SCAN bands, with their saddles and descents, in our DFT code, 17 runs (155 atoms): 732 to 3,218 s each on 4 vCPUs (AMD EPYC, Intel Xeon).", "r²SCAN saddle search and single point, in our DFT code, 4 runs (155 atoms): 278 to 770 s each on 8 vCPUs (AMD EPYC, Intel Xeon).", "single points in HSE06, DD-PBE0, HISS, with the search for lower states, in our DFT code, 6 runs (155 atoms): 38 to 58 s each on one H100.", "HSE06 saddle search and single point, in our DFT code, 3 runs (155 atoms): 30 to 33 s each on one H100.", "r²SCAN relaxation and single point, in our DFT code, 3 runs (155 atoms): 327 to 471 s each on 8 vCPUs (Intel Xeon).", "HSE06 relaxation and single point, in our DFT code, 3 runs (155 atoms): 21 to 22 s each on one H100.", "the whole cell's rough r²SCAN force constants, by finite differences, in our DFT code, 4 runs (155 atoms): 156 to 172 s each on one H100."]}